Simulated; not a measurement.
{"series": "The (111) films of TiSi2 (C54) with both faces ending in Si that, as cut, lies 0.28 Å above the next layer, of Si", "what_changes": "the thickness", "about": "These values are gathered from the members' own records, and the series may have further members that aren't given here. A pair of members is compared in the methods that have both. The methods disagree on it if two put it in opposite orders, each by more than any stated margin, and it's otherwise too close to tell if one is within that margin. Signs are counted likewise. A percentage is null where the mean size is within the margin. Agreement between methods doesn't show that they're right.", "quantities": [{"quantity": "the ballistic conductance per area along [1-10], in 1/(fΩ m²)", "methods_and_checks": ["Plane-wave DFT in VASP, for perfect, free-standing cuts through the crystal, relaxed in r²SCAN in their shortest repeat, and scaled to each other method's lattice. Sizes are nominal. The ballistic conductance counts the open channels at 300 K, and isn't a resistivity. It hasn't been checked against measurements."], "members": [{"member": "0.50 nm, of Ti2Si6", "note": "An atom moved by 0.9 Å from the ideal cut, so this has partly rebuilt itself, and may no longer have the named faces or the crystal's packing.", "r²SCAN": 0.341, "PBEsol": 0.356, "RPBE": 0.34}, {"member": "0.87 nm, of Ti4Si10", "note": "An atom moved by 0.7 Å from the ideal cut, so this has partly rebuilt itself, and may no longer have the named faces or the crystal's packing.", "r²SCAN": 0.446, "PBEsol": 0.462, "RPBE": 0.443}, {"member": "1.24 nm, of Ti6Si14", "note": "An atom moved by 0.7 Å from the ideal cut, so this has partly rebuilt itself, and may no longer have the named faces or the crystal's packing.", "r²SCAN": 0.46, "PBEsol": 0.456, "RPBE": 0.451}, {"member": "1.98 nm, of Ti10Si22", "note": "An atom moved by 0.7 Å from the ideal cut, so this has partly rebuilt itself, and may no longer have the named faces or the crystal's packing.", "r²SCAN": 0.439, "PBEsol": 0.44, "RPBE": 0.433}, {"member": "3.10 nm, of Ti16Si34", "note": "An atom moved by 0.7 Å from the ideal cut, so this has partly rebuilt itself, and may no longer have the named faces or the crystal's packing.", "r²SCAN": 0.452, "PBEsol": 0.455, "RPBE": 0.445}], "agreement": {"margin": 0.02, "all methods": {"on_each_member's_sign": {"agree": 5, "disagree": 0}, "on_each_pair's_order": {"agree": 4, "disagree": 0, "too_close_to_tell": 6}}, "PBEsol against r²SCAN": {"on_each_member's_sign": {"agree": 5, "disagree": 0}, "on_each_pair's_order": {"agree": 4, "disagree": 0, "too_close_to_tell": 6}, "mean_difference": 0.0062, "mean_absolute_difference_as_percent_of_the_mean_size": 1.8, "mean_absolute_difference_in_changes_between_members_as_percent_of_their_mean_size": 21.5}, "RPBE against r²SCAN": {"on_each_member's_sign": {"agree": 5, "disagree": 0}, "on_each_pair's_order": {"agree": 4, "disagree": 0, "too_close_to_tell": 6}, "mean_difference": -0.0052, "mean_absolute_difference_as_percent_of_the_mean_size": 1.2, "mean_absolute_difference_in_changes_between_members_as_percent_of_their_mean_size": 8.0}}}, {"quantity": "the ballistic conductance per area along [10-1], in 1/(fΩ m²)", "methods_and_checks": ["Plane-wave DFT in VASP, for perfect, free-standing cuts through the crystal, relaxed in r²SCAN in their shortest repeat, and scaled to each other method's lattice. Sizes are nominal. The ballistic conductance counts the open channels at 300 K, and isn't a resistivity. It hasn't been checked against measurements."], "members": [{"member": "0.50 nm, of Ti2Si6", "note": "An atom moved by 0.9 Å from the ideal cut, so this has partly rebuilt itself, and may no longer have the named faces or the crystal's packing.", "r²SCAN": 0.534, "PBEsol": 0.523, "RPBE": 0.522}, {"member": "0.87 nm, of Ti4Si10", "note": "An atom moved by 0.7 Å from the ideal cut, so this has partly rebuilt itself, and may no longer have the named faces or the crystal's packing.", "r²SCAN": 0.416, "PBEsol": 0.413, "RPBE": 0.415}, {"member": "1.24 nm, of Ti6Si14", "note": "An atom moved by 0.7 Å from the ideal cut, so this has partly rebuilt itself, and may no longer have the named faces or the crystal's packing.", "r²SCAN": 0.384, "PBEsol": 0.387, "RPBE": 0.378}, {"member": "1.98 nm, of Ti10Si22", "note": "An atom moved by 0.7 Å from the ideal cut, so this has partly rebuilt itself, and may no longer have the named faces or the crystal's packing.", "r²SCAN": 0.423, "PBEsol": 0.423, "RPBE": 0.422}, {"member": "3.10 nm, of Ti16Si34", "note": "An atom moved by 0.7 Å from the ideal cut, so this has partly rebuilt itself, and may no longer have the named faces or the crystal's packing.", "r²SCAN": 0.442, "PBEsol": 0.443, "RPBE": 0.435}], "agreement": {"margin": 0.02, "all methods": {"on_each_member's_sign": {"agree": 5, "disagree": 0}, "on_each_pair's_order": {"agree": 7, "disagree": 0, "too_close_to_tell": 3}}, "PBEsol against r²SCAN": {"on_each_member's_sign": {"agree": 5, "disagree": 0}, "on_each_pair's_order": {"agree": 8, "disagree": 0, "too_close_to_tell": 2}, "mean_difference": -0.002, "mean_absolute_difference_as_percent_of_the_mean_size": 0.8, "mean_absolute_difference_in_changes_between_members_as_percent_of_their_mean_size": 9.8}, "RPBE against r²SCAN": {"on_each_member's_sign": {"agree": 5, "disagree": 0}, "on_each_pair's_order": {"agree": 7, "disagree": 0, "too_close_to_tell": 3}, "mean_difference": -0.0054, "mean_absolute_difference_as_percent_of_the_mean_size": 1.2, "mean_absolute_difference_in_changes_between_members_as_percent_of_their_mean_size": 8.6}}}, {"quantity": "the excess energy over the bulk and any surplus element, for the nominal surface, as a mean of both faces, in J/m²", "methods_and_checks": ["Plane-wave DFT in VASP, for perfect, free-standing cuts through the crystal, relaxed in r²SCAN in their shortest repeat, and scaled to each other method's lattice. Sizes are nominal. The ballistic conductance counts the open channels at 300 K, and isn't a resistivity. It hasn't been checked against measurements."], "members": [{"member": "0.50 nm, of Ti2Si6", "note": "An atom moved by 0.9 Å from the ideal cut, so this has partly rebuilt itself, and may no longer have the named faces or the crystal's packing.", "r²SCAN": 1.77, "PBEsol": 1.9, "RPBE": 1.52}, {"member": "0.87 nm, of Ti4Si10", "note": "An atom moved by 0.7 Å from the ideal cut, so this has partly rebuilt itself, and may no longer have the named faces or the crystal's packing.", "r²SCAN": 1.99, "PBEsol": 2.03, "RPBE": 1.7}, {"member": "1.24 nm, of Ti6Si14", "note": "An atom moved by 0.7 Å from the ideal cut, so this has partly rebuilt itself, and may no longer have the named faces or the crystal's packing.", "r²SCAN": 1.99, "PBEsol": 2.03, "RPBE": 1.7}, {"member": "1.98 nm, of Ti10Si22", "note": "An atom moved by 0.7 Å from the ideal cut, so this has partly rebuilt itself, and may no longer have the named faces or the crystal's packing.", "r²SCAN": 1.99, "PBEsol": 2.03, "RPBE": 1.7}, {"member": "3.10 nm, of Ti16Si34", "note": "An atom moved by 0.7 Å from the ideal cut, so this has partly rebuilt itself, and may no longer have the named faces or the crystal's packing.", "r²SCAN": 1.99, "PBEsol": 2.04, "RPBE": 1.7}], "agreement": {"margin": 0.03, "all methods": {"on_each_member's_sign": {"agree": 5, "disagree": 0}, "on_each_pair's_order": {"agree": 4, "disagree": 0, "too_close_to_tell": 6}}, "PBEsol against r²SCAN": {"on_each_member's_sign": {"agree": 5, "disagree": 0}, "on_each_pair's_order": {"agree": 4, "disagree": 0, "too_close_to_tell": 6}, "mean_difference": 0.06, "mean_absolute_difference_as_percent_of_the_mean_size": 3.1, "mean_absolute_difference_in_changes_between_members_as_percent_of_their_mean_size": 43.2}, "RPBE against r²SCAN": {"on_each_member's_sign": {"agree": 5, "disagree": 0}, "on_each_pair's_order": {"agree": 4, "disagree": 0, "too_close_to_tell": 6}, "mean_difference": -0.282, "mean_absolute_difference_as_percent_of_the_mean_size": 14.5, "mean_absolute_difference_in_changes_between_members_as_percent_of_their_mean_size": 18.2}}}]}